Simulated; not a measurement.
{"series": "Diffusion of Sc along the Σ3 (111)[1-10] symmetric tilt boundary of metals", "what_changes": "the host", "about": "These values are gathered from the members' own records, and the series may have further members that aren't given here. A pair of members is compared in the methods that have both. The methods disagree on it if two put it in opposite orders, each by more than any stated margin, and it's otherwise too close to tell if one is within that margin. Signs are counted likewise. A percentage is null where the mean size is within the margin. Agreement between methods doesn't show that they're right.", "quantities": [{"quantity": "activation energy in the easiest direction, in eV", "methods_and_checks": ["r²SCAN forms and saddles in the DFT code, from a learned potential's search, with the other methods as single points on those structures, scaled to their own lattices. They're at 0 K, with one defect in a small periodic cell. Each activation energy counts from the lowest state in its own cell, so a boundary that binds the mover can have a higher one than the crystal and still carry more. H, B, C, N and O were made to travel only as interstitials. This sort missed its lab check, of activation energies in metals. Differences between guests in one metal were off by 0.41 eV, or 148% of their measured size. Differences between metals' self-diffusion were off by 0.50 eV, or 54% of their measured size. Most guests' measurements are of the triple product, which includes segregation, and were compared with the route's top over the guest in the perfect crystal. The median of three of our higher-energy boundaries stood for a polycrystal. Each was taken in its easiest direction, though a real polycrystal needs the harder ones too."], "members": [{"member": "Cu (fcc)", "r²SCAN": 1.59, "PBEsol": 1.7, "RPBE": 1.38}, {"member": "Mo (bcc)", "r²SCAN": 2.83, "PBEsol": 2.65, "RPBE": 2.62}], "agreement": {"margin": 0.05, "all methods": {"on_each_member's_sign": {"agree": 2, "disagree": 0}, "on_each_pair's_order": {"agree": 1, "disagree": 0}}, "PBEsol against r²SCAN": {"on_each_member's_sign": {"agree": 2, "disagree": 0}, "on_each_pair's_order": {"agree": 1, "disagree": 0}, "mean_difference": -0.035, "mean_absolute_difference_as_percent_of_the_mean_size": 6.6, "mean_absolute_difference_in_changes_between_members_as_percent_of_their_mean_size": 23.4}, "RPBE against r²SCAN": {"on_each_member's_sign": {"agree": 2, "disagree": 0}, "on_each_pair's_order": {"agree": 1, "disagree": 0}, "mean_difference": -0.21, "mean_absolute_difference_as_percent_of_the_mean_size": 9.5, "mean_absolute_difference_in_changes_between_members_as_percent_of_their_mean_size": 0.0}}}, {"quantity": "segregation energy of the lowest state, in eV (negative where it's bound)", "methods_and_checks": ["r²SCAN forms and saddles in the DFT code, from a learned potential's search, with the other methods as single points on those structures, scaled to their own lattices. They're at 0 K, with one defect in a small periodic cell. Each activation energy counts from the lowest state in its own cell, so a boundary that binds the mover can have a higher one than the crystal and still carry more. H, B, C, N and O were made to travel only as interstitials. This sort missed its lab check, of activation energies in metals. Differences between guests in one metal were off by 0.41 eV, or 148% of their measured size. Differences between metals' self-diffusion were off by 0.50 eV, or 54% of their measured size. Most guests' measurements are of the triple product, which includes segregation, and were compared with the route's top over the guest in the perfect crystal. The median of three of our higher-energy boundaries stood for a polycrystal. Each was taken in its easiest direction, though a real polycrystal needs the harder ones too."], "members": [{"member": "Cu (fcc)", "r²SCAN": 0.05, "PBEsol": 0.05, "RPBE": 0.04}, {"member": "Mo (bcc)", "r²SCAN": -0.45, "PBEsol": -0.32, "RPBE": -0.4}], "agreement": {"margin": 0.05, "all methods": {"on_each_member's_sign": {"agree": 1, "disagree": 0, "too_close_to_tell": 1}, "on_each_pair's_order": {"agree": 1, "disagree": 0}}, "PBEsol against r²SCAN": {"on_each_member's_sign": {"agree": 1, "disagree": 0, "too_close_to_tell": 1}, "on_each_pair's_order": {"agree": 1, "disagree": 0}, "mean_difference": 0.065, "mean_absolute_difference_as_percent_of_the_mean_size": 26.0, "mean_absolute_difference_in_changes_between_members_as_percent_of_their_mean_size": 26.0}, "RPBE against r²SCAN": {"on_each_member's_sign": {"agree": 1, "disagree": 0, "too_close_to_tell": 1}, "on_each_pair's_order": {"agree": 1, "disagree": 0}, "mean_difference": 0.02, "mean_absolute_difference_as_percent_of_the_mean_size": 12.0, "mean_absolute_difference_in_changes_between_members_as_percent_of_their_mean_size": 12.0}}}, {"quantity": "activation energy in the easiest direction less the perfect crystal's, in eV", "methods_and_checks": ["r²SCAN forms and saddles in the DFT code, from a learned potential's search, with the other methods as single points on those structures, scaled to their own lattices. They're at 0 K, with one defect in a small periodic cell. Each activation energy counts from the lowest state in its own cell, so a boundary that binds the mover can have a higher one than the crystal and still carry more. H, B, C, N and O were made to travel only as interstitials. This sort missed its lab check, of activation energies in metals. Differences between guests in one metal were off by 0.41 eV, or 148% of their measured size. Differences between metals' self-diffusion were off by 0.50 eV, or 54% of their measured size. Most guests' measurements are of the triple product, which includes segregation, and were compared with the route's top over the guest in the perfect crystal. The median of three of our higher-energy boundaries stood for a polycrystal. Each was taken in its easiest direction, though a real polycrystal needs the harder ones too."], "members": [{"member": "Cu (fcc)", "r²SCAN": -0.03, "PBEsol": -0.04, "RPBE": -0.04}, {"member": "Mo (bcc)", "r²SCAN": -1.54, "PBEsol": -1.57, "RPBE": -1.3}], "agreement": {"margin": 0.05, "all methods": {"on_each_member's_sign": {"agree": 1, "disagree": 0, "too_close_to_tell": 1}, "on_each_pair's_order": {"agree": 1, "disagree": 0}}, "PBEsol against r²SCAN": {"on_each_member's_sign": {"agree": 1, "disagree": 0, "too_close_to_tell": 1}, "on_each_pair's_order": {"agree": 1, "disagree": 0}, "mean_difference": -0.02, "mean_absolute_difference_as_percent_of_the_mean_size": 2.5, "mean_absolute_difference_in_changes_between_members_as_percent_of_their_mean_size": 1.3}, "RPBE against r²SCAN": {"on_each_member's_sign": {"agree": 1, "disagree": 0, "too_close_to_tell": 1}, "on_each_pair's_order": {"agree": 1, "disagree": 0}, "mean_difference": 0.115, "mean_absolute_difference_as_percent_of_the_mean_size": 15.9, "mean_absolute_difference_in_changes_between_members_as_percent_of_their_mean_size": 16.6}}}, {"quantity": "activation energy of that mover's dilute flux in the easiest direction less the perfect crystal's, in eV (with the segregation energy counted)", "methods_and_checks": ["r²SCAN forms and saddles in the DFT code, from a learned potential's search, with the other methods as single points on those structures, scaled to their own lattices. They're at 0 K, with one defect in a small periodic cell. Each activation energy counts from the lowest state in its own cell, so a boundary that binds the mover can have a higher one than the crystal and still carry more. H, B, C, N and O were made to travel only as interstitials. This sort missed its lab check, of activation energies in metals. Differences between guests in one metal were off by 0.41 eV, or 148% of their measured size. Differences between metals' self-diffusion were off by 0.50 eV, or 54% of their measured size. Most guests' measurements are of the triple product, which includes segregation, and were compared with the route's top over the guest in the perfect crystal. The median of three of our higher-energy boundaries stood for a polycrystal. Each was taken in its easiest direction, though a real polycrystal needs the harder ones too."], "members": [{"member": "Cu (fcc)", "PBEsol": 0.0, "RPBE": 0.0}, {"member": "Mo (bcc)", "r²SCAN": -1.99, "PBEsol": -1.89, "RPBE": -1.71}]}]}